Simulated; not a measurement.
{"subject": "Diffusion of Pd along the (10-12)[1-210] symmetric tilt boundary of Ru (hcp)", "series": ["Solutes and the host's own atoms diffusing along the (10-12)[1-210] symmetric tilt boundary of Ru (hcp), in which the moving element changes", "Diffusion of Pd along grain boundaries of Ru (hcp), in which the boundary changes", "Diffusion of Pd along the (10-12)[1-210] symmetric tilt boundary of metals, in which the host changes"], "method": "Plane-wave PAW r²SCAN, at a cutoff of 450 eV, with no spin–orbit coupling, zero-point energy, tunnelling or entropy. The periodic cell has 128 sites and one defect, 8.3 Å from its images. Its size is fixed, as are the atoms at its second boundary, 12.7 Å away. The perfect crystal's cell has 96 sites, and meshes that are about as dense. A learned potential proposed the defect's forms and the hops between them, some of several atoms at once, within about 4.5 Å of the boundary. An optimiser of ours then relaxed on r²SCAN's forces the forms that might be lowest, and the forms and saddles of the lowest routes, aiming at 0.03 eV/Å, on 6 k-points and with a Gaussian smearing of 0.25 eV. Those runs had no spin. It passed by those of the host's hops that the potential, corrected by the case's DFT results, put about 0.3 eV or more under their route's top. Hops in which atoms pass from site to site in a ring round the cell were left out. Each relaxed hop was traced from end to end, in steps that move no atom by more than about 1 Å, so a short one may have no points but its ends and its top. No frequencies were calculated. Each energy is a single point on 36 k-points, with a search for lower electronic states, extrapolated from a smearing of 0.15 eV. There the program solves a few k-points and interpolates to the rest, and the search's trials take a coarser mesh. The other methods are such single points on r²SCAN's deciding structures, on 36 k-points, scaled to their own volume of Ru: PBEsol (360 eV, lengths × 0.9954) and RPBE (360 eV, lengths × 1.0116). Lengths, charges and moments are r²SCAN's. A route is a chain of hops that carries Pd on without end, at least partly along the named direction, and its migration barrier is its highest point over that defect's lowest form. A guest and its vacancy or extra atom travel together, within about half the cell's width, so routes on which they part are left out. Each activation energy counts from the lowest state in its own cell, so where the boundary binds the mover it can have a higher one than the crystal and still carry more. An activation energy adds the cost of forming that defect from the lowest state of Pd in the same cell, with the host's atoms taken from or given to the perfect crystal.", "known_errors": "In random cases without a gap, a second search, twice as hard and on another potential, changed the easiest direction's value by 0.03 eV on average (2% of the mean value), and by over 0.1 eV in 4 of 32, and the other direction's by 0.02 eV on average (1% of the mean value), and by over 0.1 eV in 3 of 32. In tests, mostly of metals' grain boundaries, a new search in a cell of about twice the area changed the easiest direction's value by 0.15 eV on average (8% of the mean value), and by over 0.1 eV in 7 of 12, and the other direction's by 0.13 eV on average (6% of the mean value), and by over 0.1 eV in 3 of 11. One ordered boundary or interface at 0 K isn't a real one, which is more disordered and has many routes.", "lab_check": "This sort missed its lab check, of activation energies in metals. Differences between guests in one metal were off by 0.41 eV, or 148% of their measured size. Differences between metals' self-diffusion were off by 0.50 eV, or 54% of their measured size. Most guests' measurements are of the triple product, which includes segregation, and were compared with the route's top over the guest in the perfect crystal. The median of three of our higher-energy boundaries stood for a polycrystal. Each was taken in its easiest direction, though a real polycrystal needs the harder ones too.", "clean_boundary": {"method": "r²SCAN", "crystal": "hcp", "disorientation_deg": 84.59, "energy_J_m2": 0.97, "excess_volume_A": 0.09, "work_of_separation_J_m2": 5.69, "roomiest_hole_radius_A": 1.89, "roomiest_hole_radius_in_the_bulk_A": 1.89, "repeat_in_coincidence_cells": 1, "found_by": "A search of 2,447 trials on interatomic potentials, ranked by the learned PET-MAD, varied the grains' slide, the boundary's number of atoms and its repeat, at the crystal's composition. r²SCAN relaxed the lowest candidates, and this is the lowest of those that ended soundly, or the simplest that ties with it."}, "in_the_perfect_crystal": [{"defect": "Pd on a site", "searched": {"PET-MAD": {"starts": 5, "forms": 1}, "r²SCAN": {"forms": 1}}, "forms": [{"form": "A", "Pd": {"neighbours_A": {"Ru": [2.67, 2.67, 2.67, 2.67, 2.67, 2.67, 2.72, 2.72, 2.72, 2.72, 2.72, 2.72]}, "next_atom_beyond_those_A": 3.78, "Voronoi_volume_A3": 13.9, "from_the_nearest_Ru_site_A": 0.0, "Bader_charge_e": -0.28}, "over_the_lowest_form_eV": {"r²SCAN": 0.0}}], "lowest_form_over_the_lowest_state_of_Pd_here_eV": {"r²SCAN": 0.0, "PBEsol": 0.0, "RPBE": 0.0}}, {"defect": "Pd in place of Ru, with one Ru vacancy", "searched": {"PET-MAD": {"starts": 40, "forms": 8, "paths": 27}, "r²SCAN": {"forms": 3, "paths": 3, "further_tops_looked_at": 1}}, "forms": [{"form": "A", "Pd": {"neighbours_A": {"Ru": [2.66, 2.66, 2.66, 2.66, 2.69, 2.69, 2.7, 2.7, 2.74, 2.74, 2.79]}, "next_atom_beyond_those_A": 3.73, "Voronoi_volume_A3": 15.0, "from_the_nearest_Ru_site_A": 0.05, "Bader_charge_e": -0.29}, "emptiest_Ru_site_before_it_was_emptied": {"neighbours_A": {"Ru": [2.64, 2.64, 2.64, 2.64, 2.64, 2.64, 2.7, 2.7, 2.7, 2.7, 2.7, 2.7]}, "next_atom_beyond_those_A": 3.78, "Voronoi_volume_A3": 13.5}, "nearest_atom_to_that_site_now_A": 2.61, "Pd_to_that_A": 2.66, "over_the_lowest_form_eV": {"r²SCAN": 0.0}}, {"form": "B", "Pd": {"neighbours_A": {"Ru": [2.64, 2.64, 2.68, 2.68, 2.68, 2.71, 2.71, 2.71, 2.72, 2.75, 2.75]}, "next_atom_beyond_those_A": 3.73, "Voronoi_volume_A3": 15.1, "from_the_nearest_Ru_site_A": 0.06, "Bader_charge_e": -0.28}, "emptiest_Ru_site_before_it_was_emptied": {"neighbours_A": {"Ru": [2.64, 2.64, 2.64, 2.64, 2.64, 2.64, 2.7, 2.7, 2.7, 2.7, 2.7, 2.7]}, "next_atom_beyond_those_A": 3.78, "Voronoi_volume_A3": 13.5}, "nearest_atom_to_that_site_now_A": 2.58, "Pd_to_that_A": 2.58, "over_the_lowest_form_eV": {"r²SCAN": 0.01}}, {"form": "C", "Pd": {"neighbours_A": {"Ru": [2.67, 2.67, 2.67, 2.67, 2.67, 2.67, 2.72, 2.72, 2.72, 2.72, 2.73, 2.73]}, "next_atom_beyond_those_A": 3.77, "Voronoi_volume_A3": 13.9, "from_the_nearest_Ru_site_A": 0.0, "Bader_charge_e": -0.28}, "emptiest_Ru_site_before_it_was_emptied": {"neighbours_A": {"Ru": [2.64, 2.64, 2.64, 2.64, 2.64, 2.64, 2.7, 2.7, 2.7, 2.7, 2.7, 2.7]}, "next_atom_beyond_those_A": 3.78, "Voronoi_volume_A3": 13.5}, "nearest_atom_to_that_site_now_A": 2.61, "Pd_to_that_A": 4.69, "over_the_lowest_form_eV": {"r²SCAN": 0.23}}], "lowest_form_over_the_lowest_state_of_Pd_here_eV": {"r²SCAN": 2.6, "PBEsol": 2.83, "RPBE": 2.43}, "main_hops": [{"hop": 1, "between_forms": ["A", "A"], "atoms_that_move_A": [["Pd", 2.61]], "Pd_at_the_top": {"neighbours_A": {"Ru": [2.42, 2.48, 2.48, 2.59, 2.83, 2.83, 2.83, 2.84]}, "next_atom_beyond_those_A": 3.47, "Voronoi_volume_A3": 17.1, "Bader_charge_e": -0.19}, "top_over_its_two_ends_eV": {"r²SCAN": [1.9, 1.9]}, "top_over_the_lowest_form_eV": {"r²SCAN": 1.9}}, {"hop": 2, "between_forms": ["A", "C"], "atoms_that_move_A": [["Ru", 2.66]], "Ru_at_the_top": {"neighbours_A": {"Ru": [2.4, 2.44, 2.44, 2.54, 2.8, 2.8, 2.83, 2.83]}, "next_atom_beyond_those_A": 3.46, "Voronoi_volume_A3": 16.8, "Bader_charge_e": 0.09}, "top_over_its_two_ends_eV": {"r²SCAN": [2.38, 2.15]}, "top_over_the_lowest_form_eV": {"r²SCAN": 2.38}}], "lowest_route_in_any_direction": {"hops_in_a_repeat": 5, "repeat_A": 2.7, "highest_hop": 2, "migration_barrier_eV": {"r²SCAN": 2.38, "PBEsol": 2.46, "RPBE": 2.19}}}, {"defect": "Pd as an interstitial, or on a site beside an interstitial Ru atom", "not_calculated": "The learned potential put this defect's forms, and any routes that it found, over 1 eV above another's."}], "at_the_boundary": [{"defect": "Pd on a site", "searched": {"PET-MAD": {"starts": 22, "forms": 6}, "r²SCAN": {"forms": 2}}, "forms": [{"form": "A", "Pd": {"height_A": 0.0, "neighbours_A": {"Ru": [2.59, 2.72, 2.73, 2.74, 2.74, 2.74, 2.74, 2.92, 2.92, 2.92, 2.92, 2.96, 2.97]}, "next_atom_beyond_those_A": 3.71, "Voronoi_volume_A3": 15.2, "from_the_nearest_Ru_site_A": 0.04, "Bader_charge_e": -0.25}, "over_the_lowest_form_eV": {"r²SCAN": 0.0}}], "lowest_form_over_the_lowest_state_of_Pd_here_eV": {"r²SCAN": 0.0, "PBEsol": 0.0, "RPBE": 0.0}}, {"defect": "Pd in place of Ru, with one Ru vacancy", "searched": {"PET-MAD": {"starts": 122, "forms": 106, "paths": 386}, "r²SCAN": {"forms": 20, "paths": 16, "further_tops_looked_at": 30}}, "forms": [{"form": "A", "Pd": {"height_A": 0.0, "neighbours_A": {"Ru": [2.72, 2.72, 2.78, 2.78, 2.78, 2.78, 2.8, 2.8, 2.8, 2.8, 2.94, 2.94]}, "next_atom_beyond_those_A": 3.65, "Voronoi_volume_A3": 15.9, "from_the_nearest_Ru_site_A": 0.16, "Bader_charge_e": -0.26}, "emptiest_Ru_site_before_it_was_emptied": {"height_A": 0.0, "neighbours_A": {"Ru": [2.53, 2.53, 2.53, 2.53, 2.59, 2.64, 2.64, 2.64, 2.64, 2.7, 2.7]}, "next_atom_beyond_those_A": 3.55, "Voronoi_volume_A3": 12.9}, "nearest_atom_to_that_site_now_A": 2.42, "Pd_to_that_A": 2.43, "over_the_lowest_form_eV": {"r²SCAN": 0.0}}, {"form": "B", "Pd": {"height_A": 0.0, "neighbours_A": {"Ru": [2.59, 2.73, 2.74, 2.74, 2.74, 2.75, 2.75, 2.9, 2.9, 2.9, 2.9, 2.93, 2.93]}, "next_atom_beyond_those_A": 3.72, "Voronoi_volume_A3": 15.2, "from_the_nearest_Ru_site_A": 0.03, "Bader_charge_e": -0.26}, "emptiest_Ru_site_before_it_was_emptied": {"height_A": 0.0, "neighbours_A": {"Ru": [2.53, 2.53, 2.53, 2.53, 2.59, 2.64, 2.64, 2.64, 2.64, 2.7, 2.7]}, "next_atom_beyond_those_A": 3.55, "Voronoi_volume_A3": 12.9}, "nearest_atom_to_that_site_now_A": 2.4, "Pd_to_that_A": 3.72, "over_the_lowest_form_eV": {"r²SCAN": 0.36}}, {"form": "C", "Pd": {"height_A": 0.04, "neighbours_A": {"Ru": [2.62, 2.7, 2.71, 2.72, 2.72, 2.76, 2.87, 2.9, 2.92, 2.96, 2.98, 2.99]}, "next_atom_beyond_those_A": 3.65, "Voronoi_volume_A3": 16.4, "from_the_nearest_Ru_site_A": 0.06, "Bader_charge_e": -0.25}, "emptiest_Ru_site_before_it_was_emptied": {"height_A": 1.31, "neighbours_A": {"Ru": [2.62, 2.64, 2.64, 2.65, 2.65, 2.67, 2.67, 2.7, 2.7, 2.71, 2.71, 2.81]}, "next_atom_beyond_those_A": 3.66, "Voronoi_volume_A3": 13.6}, "nearest_atom_to_that_site_now_A": 2.51, "Pd_to_that_A": 2.63, "over_the_lowest_form_eV": {"r²SCAN": 0.97}}, {"form": "D", "Pd": {"height_A": 0.0, "neighbours_A": {"Ru": [2.59, 2.73, 2.74, 2.77, 2.77, 2.83, 2.89, 2.89, 2.94, 2.95, 2.97, 2.97]}, "next_atom_beyond_those_A": 3.59, "Voronoi_volume_A3": 17.1, "from_the_nearest_Ru_site_A": 0.09, "Bader_charge_e": -0.24}, "emptiest_Ru_site_before_it_was_emptied": {"height_A": 0.0, "neighbours_A": {"Ru": [2.59, 2.67, 2.67, 2.67, 2.67, 2.7, 2.7, 2.93, 2.93, 2.93, 2.93, 2.94, 2.94]}, "next_atom_beyond_those_A": 3.74, "Voronoi_volume_A3": 14.8}, "nearest_atom_to_that_site_now_A": 2.49, "Pd_to_that_A": 2.62, "over_the_lowest_form_eV": {"r²SCAN": 1.16}}, {"form": "E", "Pd": {"height_A": 1.28, "neighbours_A": {"Ru": [2.64, 2.65, 2.66, 2.68, 2.69, 2.7, 2.7, 2.75, 2.76, 2.79, 2.92]}, "next_atom_beyond_those_A": 3.56, "Voronoi_volume_A3": 15.7, "from_the_nearest_Ru_site_A": 0.1, "Bader_charge_e": -0.28}, "emptiest_Ru_site_before_it_was_emptied": {"height_A": 0.0, "neighbours_A": {"Ru": [2.59, 2.67, 2.67, 2.67, 2.67, 2.7, 2.7, 2.93, 2.93, 2.93, 2.93, 2.94, 2.94]}, "next_atom_beyond_those_A": 3.74, "Voronoi_volume_A3": 14.8}, "nearest_atom_to_that_site_now_A": 2.5, "Pd_to_that_A": 2.57, "over_the_lowest_form_eV": {"r²SCAN": 1.33}}, {"form": "F", "Pd": {"height_A": 0.0, "neighbours_A": {"Ru": [2.54, 2.54, 2.54, 2.54, 2.7, 2.7, 2.71, 2.71, 2.71, 2.71]}, "next_atom_beyond_those_A": 3.56, "Voronoi_volume_A3": 15.5, "from_the_nearest_Ru_site_A": 0.08, "Bader_charge_e": -0.27}, "emptiest_Ru_site_before_it_was_emptied": {"height_A": 0.0, "neighbours_A": {"Ru": [2.59, 2.67, 2.67, 2.67, 2.67, 2.7, 2.7, 2.93, 2.93, 2.93, 2.93, 2.94, 2.94]}, "next_atom_beyond_those_A": 3.74, "Voronoi_volume_A3": 14.8}, "nearest_atom_to_that_site_now_A": 2.51, "Pd_to_that_A": 2.51, "over_the_lowest_form_eV": {"r²SCAN": 1.38}}, {"form": "G", "Pd": {"height_A": 0.0, "neighbours_A": {"Ru": [2.57, 2.57, 2.57, 2.58, 2.65, 2.65, 2.65, 2.68, 2.68, 2.71, 2.72]}, "next_atom_beyond_those_A": 3.5, "Voronoi_volume_A3": 13.4, "from_the_nearest_Ru_site_A": 0.03, "Bader_charge_e": -0.33}, "emptiest_Ru_site_before_it_was_emptied": {"height_A": 0.0, "neighbours_A": {"Ru": [2.59, 2.67, 2.67, 2.67, 2.67, 2.7, 2.7, 2.93, 2.93, 2.93, 2.93, 2.94, 2.94]}, "next_atom_beyond_those_A": 3.74, "Voronoi_volume_A3": 14.8}, "nearest_atom_to_that_site_now_A": 2.48, "Pd_to_that_A": 3.77, "over_the_lowest_form_eV": {"r²SCAN": 1.72}}], "lowest_form_over_the_lowest_state_of_Pd_here_eV": {"r²SCAN": 1.2, "PBEsol": 1.37, "RPBE": 1.16}, "main_hops": [{"hop": 1, "between_forms": ["D", "D"], "atoms_that_move_A": [["Pd", 2.53]], "Pd_at_the_top": {"height_A": 0.0, "neighbours_A": {"Ru": [2.6, 2.61, 2.61, 2.61, 2.7, 2.7]}, "next_atom_beyond_those_A": 3.24, "Voronoi_volume_A3": 19.1, "Bader_charge_e": -0.15}, "top_over_its_two_ends_eV": {"r²SCAN": [0.89, 0.89]}, "top_over_the_lowest_form_eV": {"r²SCAN": 2.06}}, {"hop": 2, "between_forms": ["C", "E"], "atoms_that_move_A": [["Pd", 2.53]], "Pd_at_the_top": {"height_A": 0.79, "neighbours_A": {"Ru": [2.51, 2.51, 2.57, 2.59]}, "next_atom_beyond_those_A": 2.85, "Voronoi_volume_A3": 18.2, "Bader_charge_e": -0.2}, "top_over_its_two_ends_eV": {"r²SCAN": [1.42, 1.05]}, "top_over_the_lowest_form_eV": {"r²SCAN": 2.39}}, {"hop": 3, "between_forms": ["B", "D"], "atoms_that_move_A": [["Ru", 2.38]], "Ru_at_the_top": {"height_A": 0.0, "neighbours_A": {"Ru": [2.44, 2.44, 2.47, 2.47]}, "next_atom_beyond_those_A": 2.81, "Voronoi_volume_A3": 17.4, "Bader_charge_e": 0.08, "moment_muB": 0.55}, "top_over_its_two_ends_eV": {"r²SCAN": [2.27, 1.46]}, "top_over_the_lowest_form_eV": {"r²SCAN": 2.62}}, {"hop": 4, "between_forms": ["one that isn't listed", "G"], "atoms_that_move_A": [["Ru", 2.35]], "Ru_at_the_top": {"height_A": 0.0, "neighbours_A": {"Ru": [2.44, 2.44, 2.46, 2.47]}, "next_atom_beyond_those_A": 2.83, "Voronoi_volume_A3": 17.4, "Bader_charge_e": 0.09, "moment_muB": 0.6}, "top_over_the_lowest_form_eV": {"r²SCAN": 2.93}}, {"hop": 5, "between_forms": ["F", "G"], "atoms_that_move_A": [["Ru", 2.63]], "Ru_at_the_top": {"height_A": 0.0, "neighbours_A": {"Ru": [2.57, 2.57, 2.58, 2.58, 2.66], "Pd": [2.68]}, "next_atom_beyond_those_A": 3.21, "Voronoi_volume_A3": 18.7, "Bader_charge_e": 0.17, "moment_muB": 1.15}, "top_over_its_two_ends_eV": {"r²SCAN": [1.57, 1.24]}, "top_over_the_lowest_form_eV": {"r²SCAN": 2.95}}], "lowest_route_along_[1-210]": {"hops_in_a_repeat": 7, "repeat_A": {"[1-210]": 2.7, "[10-1-1]": 0.0}, "highest_hop": 3, "migration_barrier_eV": {"r²SCAN": 2.62, "PBEsol": 2.75, "RPBE": 2.41}}, "lowest_route_along_[10-1-1]": {"hops_in_a_repeat": 14, "repeat_A": {"[1-210]": 0.0, "[10-1-1]": 6.33}, "highest_hop": 5, "migration_barrier_eV": {"r²SCAN": 2.95, "PBEsol": 3.11, "RPBE": 2.78}}}, {"defect": "Pd as an interstitial, or on a site beside an interstitial Ru atom", "not_calculated": "The learned potential put this defect's forms, and any routes that it found, over 1 eV above another's."}], "result": {"in the perfect crystal": {"carried_in_r²SCAN_by": "Pd in place of Ru, with one Ru vacancy", "activation_energy_eV": {"r²SCAN": 4.98, "PBEsol": 5.29, "RPBE": 4.62}}, "along [1-210]": {"carried_in_r²SCAN_by": "Pd in place of Ru, with one Ru vacancy", "activation_energy_eV": {"r²SCAN": 3.83, "PBEsol": 4.12, "RPBE": 3.57}}, "along [10-1-1]": {"carried_in_r²SCAN_by": "Pd in place of Ru, with one Ru vacancy", "activation_energy_eV": {"r²SCAN": 4.15, "PBEsol": 4.48, "RPBE": 3.94}}, "segregation_energy_eV_negative_if_bound": {"r²SCAN": -0.33, "PBEsol": -0.3, "RPBE": -0.33}, "easiest_top_over_the_lowest_state_in_the_perfect_crystal_eV": {"r²SCAN": 3.49, "PBEsol": 3.82, "RPBE": 3.24}, "easiest_direction_less_the_perfect_crystal_eV": {"r²SCAN": -1.15, "PBEsol": -1.17, "RPBE": -1.06}, "agreement": "The methods agree on the sign. In r²SCAN, PBEsol and RPBE the activation energy is lower along the boundary. They span 0.11 eV, or 9% of the largest.", "with_the_segregation_energy_counted": {"about": "That difference plus the segregation energy is the change in the activation energy of the flux of Pd, while it's dilute and in equilibrium with the perfect crystal. A strongly bound one soon fills its sites, and then gains less.", "easiest_direction_less_the_perfect_crystal_eV": {"r²SCAN": -1.48, "PBEsol": -1.47, "RPBE": -1.38}, "agreement": "The methods agree on the sign. In r²SCAN, PBEsol and RPBE that flux has a lower activation energy along the boundary. They span 0.10 eV, or 7% of the largest."}, "log10_rates": {"about": "The common logarithm of (kT/h) exp(−E/kT), per second, with that activation energy as E. The prefactor is assumed, and entropies and correlation are left out, so it may be off by a few powers of ten.", "at_100_C": {"easiest direction": {"r²SCAN": -38.8, "PBEsol": -42.8, "RPBE": -35.3, "spread": 7.5}, "perfect crystal": {"r²SCAN": -54.4, "PBEsol": -58.6, "RPBE": -49.5, "spread": 9.1}}, "at_400_C": {"easiest direction": {"r²SCAN": -15.5, "PBEsol": -17.7, "RPBE": -13.6, "spread": 4.1}, "perfect crystal": {"r²SCAN": -24.1, "PBEsol": -26.5, "RPBE": -21.4, "spread": 5.1}}}}, "structures": {"of": "Pd in place of Ru, with one Ru vacancy, at the boundary, relaxed in r²SCAN", "cell_A": [[5.4082, 6.3328, 0.0], [-5.4082, 6.3328, 0.0], [0.0, 0.0, 25.3881]], "boundary_at_z_A": 12.69, "symbols": "Ru Ru Ru Ru Ru Ru Ru Ru Ru Ru Ru Ru Ru Ru Ru Ru Ru Ru Ru Ru Ru Ru Ru Ru Ru Ru Ru Ru Ru Ru Ru Ru Ru Ru Ru Ru Ru Ru Ru Ru Ru Ru Ru Ru Ru Ru Ru Ru Ru Ru Ru Ru Ru Ru Ru Ru Ru Ru Ru Ru Ru Ru Ru Ru Ru Ru Ru Ru Ru Ru Ru Ru Ru Ru Ru Ru Ru Ru Ru Ru Ru Ru Ru Ru Ru Ru Ru Ru Ru Ru Ru Ru Ru Ru Ru Ru Ru Ru Ru Ru Ru Ru Ru Ru Ru Ru Ru Ru Ru Ru Ru Ru Ru Ru Ru Ru Ru Ru Ru Ru Ru Ru Ru Ru Ru Ru Pd", "lowest_form_A": [[-2.7, 10.18, 0.0], [-2.7, 7.59, 0.0], [-1.35, 12.03, 1.31], [-1.35, 9.3, 1.95], [-1.35, 9.3, 23.44], [-1.35, 12.03, 24.08], [0.0, 3.85, 0.0], [0.0, 1.26, 0.0], [1.35, 5.7, 1.31], [1.35, 2.97, 1.95], [1.35, 2.97, 23.44], [1.35, 5.7, 24.08], [0.0, 10.18, 0.0], [0.0, 7.59, 0.0], [1.35, 12.03, 1.31], [1.35, 9.3, 1.95], [1.35, 9.3, 23.44], [1.35, 12.03, 24.08], [2.7, 10.18, 0.0], [2.7, 7.59, 0.0], [4.06, 12.03, 1.31], [4.06, 9.3, 1.95], [4.06, 9.3, 23.44], [4.06, 12.03, 24.08], [-2.7, 7.3, 2.93], [-2.7, 11.05, 3.46], [-1.35, 9.06, 4.54], [-1.35, 6.48, 5.04], [-2.7, 10.78, 6.11], [-2.7, 8.19, 6.65], [-1.35, 12.51, 7.69], [-1.35, 9.93, 8.21], [-2.7, 7.93, 9.3], [-2.7, 11.68, 9.79], [-1.41, 9.65, 10.82], [-1.37, 7.0, 11.4], [-1.37, 7.0, 13.99], [-1.41, 9.65, 14.57], [-2.7, 11.68, 15.6], [-2.7, 7.93, 16.09], [-1.35, 9.93, 17.17], [-1.35, 12.51, 17.7], [-2.7, 8.19, 18.74], [-2.7, 10.78, 19.27], [-1.35, 6.47, 20.35], [-1.35, 9.06, 20.84], [-2.7, 11.05, 21.93], [-2.7, 7.3, 22.45], [0.0, 0.97, 2.93], [0.0, 4.72, 3.46], [1.35, 2.73, 4.54], [1.35, 0.14, 5.04], [0.0, 4.46, 6.09], [0.0, 1.86, 6.64], [1.35, 6.18, 7.69], [1.35, 3.6, 8.21], [0.01, 1.6, 9.29], [0.0, 5.35, 9.84], [1.41, 3.32, 10.82], [1.38, 0.67, 11.4], [-0.02, 2.49, 12.69], [-0.01, 5.09, 12.69], [1.38, 0.66, 13.99], [1.41, 3.32, 14.57], [0.0, 5.35, 15.55], [0.01, 1.6, 16.1], [1.35, 3.6, 17.17], [1.35, 6.18, 17.7], [0.0, 1.86, 18.75], [0.0, 4.46, 19.29], [1.35, 0.14, 20.35], [1.35, 2.73, 20.84], [0.0, 4.72, 21.93], [0.0, 0.97, 22.46], [0.0, 7.3, 2.93], [0.0, 11.05, 3.46], [1.35, 9.07, 4.54], [1.35, 6.48, 5.04], [-0.0, 10.79, 6.09], [0.0, 8.19, 6.64], [1.35, 12.52, 7.68], [1.35, 9.93, 8.18], [-0.0, 7.93, 9.28], [0.0, 11.68, 9.84], [1.37, 9.7, 10.74], [1.36, 6.99, 11.37], [0.03, 8.83, 12.69], [0.02, 11.42, 12.69], [1.36, 6.99, 14.02], [1.37, 9.7, 14.65], [0.0, 11.68, 15.55], [-0.0, 7.93, 16.1], [1.35, 9.92, 17.21], [1.35, 12.52, 17.7], [0.0, 8.19, 18.75], [-0.0, 10.79, 19.29], [1.35, 6.47, 20.35], [1.35, 9.07, 20.85], [0.0, 11.05, 21.93], [0.0, 7.3, 22.46], [2.7, 7.3, 2.93], [2.7, 11.05, 3.45], [4.06, 9.07, 4.54], [4.06, 6.48, 5.04], [2.7, 10.79, 6.09], [2.71, 8.19, 6.64], [4.06, 12.52, 7.68], [4.06, 9.92, 8.18], [2.71, 7.92, 9.25], [2.71, 11.69, 9.79], [4.04, 9.7, 10.74], [4.06, 6.99, 11.37], [2.71, 8.83, 12.69], [2.71, 11.45, 12.69], [4.06, 6.99, 14.02], [4.04, 9.7, 14.65], [2.71, 11.69, 15.6], [2.71, 7.92, 16.14], [4.06, 9.92, 17.21], [4.06, 12.52, 17.7], [2.71, 8.19, 18.75], [2.7, 10.79, 19.3], [4.06, 6.47, 20.35], [4.06, 9.07, 20.85], [2.7, 11.05, 21.94], [2.7, 7.3, 22.46], [-2.7, 11.25, 12.69]], "top_of_the_easiest_route_A": [[-2.7, 10.18, 0.0], [-2.7, 7.59, 0.0], [-1.35, 12.03, 1.31], [-1.35, 9.3, 1.95], [-1.35, 9.3, 23.44], [-1.35, 12.03, 24.08], [0.0, 3.85, 0.0], [0.0, 1.26, 0.0], [1.35, 5.7, 1.31], [1.35, 2.97, 1.95], [1.35, 2.97, 23.44], [1.35, 5.7, 24.08], [0.0, 10.18, 0.0], [0.0, 7.59, 0.0], [1.35, 12.03, 1.31], [1.35, 9.3, 1.95], [1.35, 9.3, 23.44], [1.35, 12.03, 24.08], [2.7, 10.18, 0.0], [2.7, 7.59, 0.0], [4.06, 12.03, 1.31], [4.06, 9.3, 1.95], [4.06, 9.3, 23.44], [4.06, 12.03, 24.08], [-2.7, 7.3, 2.92], [-2.7, 11.05, 3.44], [-1.35, 9.07, 4.53], [-1.35, 6.48, 5.02], [-2.7, 10.79, 6.07], [-2.7, 8.19, 6.62], [-1.35, 12.52, 7.66], [-1.35, 9.93, 8.15], [-2.7, 7.92, 9.26], [-2.7, 11.71, 9.79], [-1.36, 9.68, 10.73], [-1.32, 6.98, 11.36], [-2.71, 8.79, 12.7], [-1.32, 6.98, 14.03], [-1.35, 9.68, 14.66], [-2.7, 11.71, 15.6], [-2.7, 7.92, 16.13], [-1.35, 9.93, 17.23], [-1.35, 12.52, 17.73], [-2.7, 8.19, 18.77], [-2.7, 10.79, 19.32], [-1.35, 6.48, 20.37], [-1.35, 9.07, 20.86], [-2.7, 11.05, 21.94], [-2.7, 7.3, 22.46], [0.0, 0.97, 2.92], [0.0, 4.72, 3.44], [1.35, 2.73, 4.53], [1.35, 0.15, 5.02], [0.0, 4.46, 6.06], [0.0, 1.86, 6.62], [1.36, 6.18, 7.66], [1.36, 3.59, 8.14], [0.01, 1.59, 9.27], [0.01, 5.35, 9.76], [1.37, 3.33, 10.7], [1.35, 0.66, 11.38], [-0.06, 3.56, 12.69], [1.35, 0.65, 14.01], [1.37, 3.33, 14.69], [0.01, 5.35, 15.63], [0.01, 1.59, 16.11], [1.36, 3.59, 17.25], [1.36, 6.18, 17.73], [0.0, 1.86, 18.77], [0.0, 4.46, 19.32], [1.35, 0.14, 20.37], [1.35, 2.73, 20.86], [0.0, 4.72, 21.95], [0.0, 0.97, 22.46], [0.0, 7.3, 2.92], [0.0, 11.06, 3.44], [1.35, 9.07, 4.52], [1.35, 6.48, 5.02], [0.0, 10.79, 6.07], [0.0, 8.19, 6.62], [1.35, 12.52, 7.67], [1.36, 9.93, 8.16], [-0.0, 7.93, 9.24], [0.0, 11.68, 9.79], [1.34, 9.68, 10.74], [1.33, 7.05, 11.32], [-0.02, 8.84, 12.69], [0.05, 11.42, 12.69], [1.33, 7.05, 14.07], [1.34, 9.68, 14.65], [0.0, 11.68, 15.6], [-0.0, 7.93, 16.15], [1.35, 9.93, 17.23], [1.35, 12.52, 17.72], [0.0, 8.19, 18.77], [0.0, 10.79, 19.31], [1.35, 6.48, 20.37], [1.35, 9.07, 20.86], [0.0, 11.06, 21.95], [0.0, 7.3, 22.47], [2.7, 7.3, 2.92], [2.7, 11.06, 3.44], [4.06, 9.07, 4.53], [4.06, 6.48, 5.02], [2.7, 10.79, 6.07], [2.7, 8.19, 6.62], [4.05, 12.51, 7.66], [4.06, 9.92, 8.12], [2.7, 7.92, 9.24], [2.69, 11.7, 9.8], [4.02, 9.68, 10.65], [4.09, 7.02, 11.37], [2.75, 8.84, 12.69], [2.79, 11.41, 12.69], [4.09, 7.02, 14.02], [4.02, 9.68, 14.73], [2.69, 11.69, 15.59], [2.7, 7.92, 16.14], [4.06, 9.92, 17.26], [4.06, 12.51, 17.73], [2.7, 8.19, 18.77], [2.7, 10.79, 19.32], [4.06, 6.48, 20.37], [4.06, 9.07, 20.86], [2.7, 11.05, 21.95], [2.7, 7.3, 22.47], [-2.83, 11.38, 12.69]]}, "run_times": ["search for forms and paths on the learned potential PET-MAD, 16 runs (95 to 128 atoms): 2 to 2,380 s each on 8 vCPUs (AMD EPYC, Intel Xeon).", "search for forms and paths on the learned potential PET-MAD, 2 runs (127 to 129 atoms): 1,043 to 11,008 s each on 16 vCPUs (AMD EPYC, Intel Xeon).", "force constants on the learned potential PET-MAD, from which DFT's optimiser starts, 12 runs (127 to 128 atoms): 35 to 268 s each on 8 vCPUs (AMD EPYC, Intel Xeon).", "r²SCAN relaxations of forms, paths and saddles in the DFT code, 16 runs (127 to 128 atoms): 13 to 172 s each on one H100.", "r²SCAN single point, with a search for lower electronic states, in the DFT code, 13 runs (127 to 128 atoms): 40 to 61 s each on one H100.", "PBEsol stresses of the perfect crystal, for its lattice, in the DFT code (2 atoms): 13 s on 16 vCPUs (AMD EPYC).", "PBEsol single point, with a search for lower electronic states, in the DFT code, 5 runs (127 to 128 atoms): 21 to 28 s each on one H100.", "RPBE stresses of the perfect crystal, for its lattice, in the DFT code (2 atoms): 13 s on 16 vCPUs (AMD EPYC).", "RPBE single point, with a search for lower electronic states, in the DFT code, 5 runs (127 to 128 atoms): 21 to 28 s each on one H100.", "r²SCAN single point, with a search for lower electronic states, in the DFT code (128 atoms): 682 s on 16 vCPUs (AMD EPYC).", "PBEsol single point, with a search for lower electronic states, in the DFT code (128 atoms): 284 s on 16 vCPUs (AMD EPYC).", "RPBE single point, with a search for lower electronic states, in the DFT code (128 atoms): 331 s on 16 vCPUs (AMD EPYC).", "r²SCAN relaxations of forms, paths and saddles in the DFT code, 7 runs (95 to 96 atoms): 235 to 578 s each on 8 vCPUs (AMD EPYC 9755).", "r²SCAN single point, with a search for lower electronic states, in the DFT code, 7 runs (95 to 96 atoms): 676 to 1,147 s each on 8 vCPUs (AMD EPYC, AMD EPYC 9755).", "PBEsol single point, with a search for lower electronic states, in the DFT code, 5 runs (95 to 96 atoms): 238 to 550 s each on 8 vCPUs (AMD EPYC, AMD EPYC 9755).", "RPBE single point, with a search for lower electronic states, in the DFT code, 5 runs (95 to 96 atoms): 251 to 558 s each on 8 vCPUs (AMD EPYC, AMD EPYC 9755)."]}